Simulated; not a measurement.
{"material": "Pm-3m LaMg(110) on P6₃/mmc InSe(0001)", "family": "metals on semiconductors and insulators", "design": {"substrate": "InSe", "film": "LaMg", "fit": 1}, "method": "One abrupt interface between two stoichiometric slabs in vacuum, at 0 K, with the film strained to the substrate. Indices are on the axes of each space group's standard setting. Each crystal was relaxed beforehand in r²SCAN+rVV10 in VASP. The learned potential PET-MAD ranked its faces and endings, and with D3 chose the arrangement, and but for magnetic metals and some other magnets set the film's thinning and inner displacements and each slab's far face, which DFT holds as they are. r²SCAN+rVV10 in our DFT code (PAW, 480 eV, dipole correction) relaxed up to 6 Å on each side of the interface, and the same atoms of each slab alone, for up to three pairs of endings. The values are those of the pair with the highest work of separation less the cost of its two cuts, which is the potential's less what the bare slabs gain in DFT. Band edges are those of the unstrained bulk crystals in HSE06, plus any spin–orbit shift from r²SCAN in VASP, lined up by the atoms' potentials in each slab's middle, and followed to the interface along any field there.", "check_against_measurements": {"summary": "The barriers were compared with published measurements on 249 pairs, whatever face was measured and with a pair's two barriers related by its measured gap, and were 0.45 eV off for electrons and 0.53 for holes (root mean square), with the largest misses on wide gaps. Their differences between two substrates under one metal beat predicting none, though for electrons only narrowly without the gaps of over 5 eV, but those between two metals on one substrate didn't: they were 0.44 eV off against 0.38, though 70% of those measured at 0.2 eV or more had the right sign. The works were compared with those of 62 pairs, mostly from liquid drops on ceramics or glass and then raised by 28% (the median by which the solid metals' calculated surface energies exceed their liquids' measured surface tensions), and were 0.76 J/m² too high on average, most of all on nitrides, SiC and diamond, and their differences were worse than predicting none (1.04 against 0.54 J/m²). The dipole is unchecked. Where two metals' barriers were calculated to differ by 0.65 eV or more, the measured difference was typically a third of that, so a ranking of metals is the calculation's, and may not hold in real contacts. The 25 electron barriers that were calculated at 0.6 eV or less, with 1.5 eV or more for holes, were 0.5 eV too low on average. About a fifth of the library was added after this comparison: most of its magnets, ordered alloys and semimetals, every crystal of over 24 atoms, and those with Pr, Nd or a noble gas. Eleven electron barriers with those metals, seven of them Cr's, were then 0.77 eV off, or 0.43 without Cr on BN, which was 2.2 eV too low. Three more were stopped unfinished.", "properties": {"electron barrier": {"bar": "missed, with an error in a change of substrate of 0.63 eV, against a bar of 0.40 and 1.31 for predicting no change", "least_change_taken_as_resolved": "0.65 eV"}, "hole barrier": {"bar": "missed, with an error in a change of substrate of 0.80 eV, against a bar of 0.40 and 1.71 for predicting no change", "least_change_taken_as_resolved": "0.8 eV"}}, "failed": {"a barrier's change between two metals on one substrate": "an error of 0.44 eV, against a bar of 0.40 and 0.38 for predicting no change", "work of separation": "an error in a change of 1.04 J/m², against a bar of 0.45 and 0.54 for predicting no change"}}, "known_limit": "Against measurements of liquid metals on crystals with a gap, this method's works of separation did worse than predicting no change. They are those of ideal, clean faces, and can be many times the measured ones, above all on diamond, SiC and nitrides.", "warnings": ["Nothing tests how far the two crystals would react in time, or whether this interface could be grown. Other faces, endings or oxygen contents can give very different values."], "caution": "Some of these results are doubtful; see the notes after them.", "substrate": {"formula": "InSe", "space_group": "P6_3/mmc", "lattice_lengths_A": [4.026, 4.026, 16.911], "face": "(0001)", "cells_in_the_ending": 1, "outer_planes_before_relaxing": "Se, In at 1.3 Å", "on_the_relaxed_bare_face": "each element's outermost atom lies at a depth of 0.0 Å for Se and 1.3 Å for In", "hse06_gap_eV": 1.12, "r2scan_rvv10_gap_without_spin_orbit_coupling_eV": 0.81, "spin_orbit_coupling_included": true, "bare_ionisation_energy_eV": 5.69, "bare_electron_affinity_eV": 4.57}, "film": {"formula": "LaMg", "space_group": "Pm-3m", "lattice_lengths_A": [3.963, 3.963, 3.963], "face": "(110)", "cells_in_the_ending": 1, "outer_planes_before_relaxing": "LaMg, LaMg at 2.8 Å", "on_the_relaxed_bare_face": "each element's outermost atom lies at a depth of 0.0 Å for Mg and 0.2 Å for La", "note": "The lattice lengths are the unstrained crystal's, and the bare levels the strained film's.", "bare_work_function_eV": 3.34}, "fit": "6 cells of LaMg(110) on 10 of InSe(0001), with [1-11] along [1-100], in 140.3 Å² and 180 atoms; the film is strained by +3.7% and +1.6% in the plane and −1.5% along its normal", "values": {"electron_barrier_eV": 0.59, "hole_barrier_eV": 0.53, "work_of_separation_J_per_m2": 1.52, "shortest_distance_across_A": 2.52, "interface_dipole_eV": -1.82}, "standard_errors": {}, "definitions": {"electron_barrier_eV": "The substrate's conduction edge less the Fermi level.", "hole_barrier_eV": "The Fermi level less the substrate's valence edge.", "work_of_separation_J_per_m2": "The energy to part the interface into two relaxed slabs, with the film still strained.", "shortest_distance_across_A": "The shortest distance between an atom of the substrate and one of the film.", "interface_dipole_eV": "How far joining raises the film's levels against the substrate's, from where a common vacuum level puts them."}, "search": ["the learned potential PET-MAD, with D3's dispersion, relaxed 32 placings, and has a work of separation of 1.49 J/m² for this one", "InSe ends, before relaxing and in one cell of its face, in Se, In at 1.3 Å", "LaMg ends, before relaxing and in one cell of its face, in LaMg, LaMg at 2.8 Å"], "other_endings": [], "bonding": "shortest distance across 2.52 Å (Mg–Se, the film's atom first); contacts within 1.17 times their covalent radii and 0.7 Å of both atoms' shortest: Mg–Se 5.7 per nm² at 2.52–2.79 Å, La–Se 14.3 per nm² at 2.86–3.23 Å, La–In 1.4 per nm² at 3.36–3.55 Å", "structure": {"cell_A": [[0.0, 6.973, 0.0], [-20.128, 0.0, 0.0], [0.0, 0.0, 50.4]], "symbols": "Se In In Se Se In In Se Se In In Se Se In In Se Se In In Se Se In In Se Se In In Se Se In In Se Se In In Se Se In In Se Se In In Se Se In In Se Se In In Se Se In In Se Se In In Se Se In In Se Se In In Se Se In In Se Se In In Se Se In In Se Se In In Se Se In In Se Se In In Se Se In In Se Se In In Se Se In In Se Se In In Se Se In In Se Se In In Se Se In In Se La Mg La Mg La Mg La Mg La Mg La Mg La Mg La Mg La Mg La Mg La Mg La Mg La Mg La Mg La Mg La Mg La Mg La Mg La Mg La Mg La Mg La Mg La Mg La Mg La Mg La Mg La Mg La Mg La Mg La Mg", "substrate_atoms": 120, "positions_from_the_learned_potential_A": [[-16.1, 2.33, 7.42], [-14.08, 1.17, 8.69], [-14.09, 1.16, 11.49], [-16.1, 2.32, 12.76], [-14.09, 1.16, 15.89], [-16.1, 2.32, 17.15], [-16.1, 2.32, 19.94], [-14.09, 1.16, 21.21], [-16.1, 2.32, 24.34], [-14.13, 1.15, 25.67], [-12.72, 1.25, 28.15], [-14.54, 2.54, 30.14], [-18.11, 5.82, 7.42], [-16.1, 4.66, 8.69], [-16.1, 4.65, 11.49], [-18.12, 5.81, 12.76], [-16.1, 4.65, 15.89], [-18.12, 5.81, 17.15], [-18.12, 5.81, 19.94], [-16.1, 4.65, 21.21], [-18.12, 5.81, 24.34], [-16.07, 4.65, 25.61], [-16.34, 4.04, 28.43], [-16.92, 6.49, 29.87], [-12.07, 2.33, 7.42], [-10.06, 1.17, 8.69], [-10.06, 1.16, 11.49], [-12.08, 2.32, 12.76], [-10.06, 1.16, 15.89], [-12.08, 2.32, 17.15], [-12.08, 2.32, 19.94], [-10.06, 1.16, 21.21], [-12.08, 2.32, 24.34], [-10.1, 1.16, 25.54], [-9.52, 0.54, 28.26], [-10.47, 1.75, 30.53], [-14.08, 5.82, 7.42], [-12.07, 4.66, 8.69], [-12.08, 4.65, 11.49], [-14.09, 5.81, 12.76], [-12.08, 4.65, 15.89], [-14.09, 5.81, 17.15], [-14.09, 5.81, 19.94], [-12.08, 4.65, 21.21], [-14.09, 5.81, 24.34], [-12.08, 4.69, 25.65], [-12.12, 4.16, 28.45], [-13.18, 6.05, 30.14], [-8.04, 2.33, 7.42], [-6.03, 1.17, 8.69], [-6.04, 1.16, 11.49], [-8.05, 2.32, 12.76], [-6.04, 1.16, 15.89], [-8.05, 2.32, 17.15], [-8.05, 2.32, 19.94], [-6.04, 1.16, 21.21], [-8.05, 2.32, 24.34], [-6.01, 1.14, 25.64], [-6.74, 1.44, 28.34], [-7.09, 2.42, 31.85], [-10.06, 5.82, 7.42], [-8.05, 4.66, 8.69], [-8.05, 4.65, 11.49], [-10.06, 5.81, 12.76], [-8.05, 4.65, 15.89], [-10.06, 5.81, 17.15], [-10.06, 5.81, 19.94], [-8.05, 4.65, 21.21], [-10.06, 5.81, 24.34], [-8.05, 4.69, 25.62], [-7.5, 4.15, 28.33], [-9.72, 5.04, 29.55], [-4.02, 2.33, 7.42], [-2.01, 1.17, 8.69], [-2.01, 1.16, 11.49], [-4.03, 2.32, 12.76], [-2.01, 1.16, 15.89], [-4.03, 2.32, 17.15], [-4.03, 2.32, 19.94], [-2.01, 1.16, 21.21], [-4.03, 2.32, 24.34], [-1.99, 1.2, 25.54], [-2.48, 0.98, 28.25], [-4.14, 2.29, 29.9], [-6.03, 5.82, 7.42], [-4.02, 4.66, 8.69], [-4.03, 4.65, 11.49], [-6.04, 5.81, 12.76], [-4.03, 4.65, 15.89], [-6.04, 5.81, 17.15], [-6.04, 5.81, 19.94], [-4.03, 4.65, 21.21], [-6.04, 5.81, 24.34], [-4.04, 4.62, 25.6], [-3.68, 5.4, 28.3], [-6.07, 6.09, 29.77], [-20.12, 2.33, 7.42], [-18.11, 1.17, 8.69], [-18.12, 1.16, 11.49], [0.0, 2.32, 12.76], [-18.12, 1.16, 15.89], [0.0, 2.32, 17.15], [0.0, 2.32, 19.94], [-18.12, 1.16, 21.21], [0.0, 2.32, 24.34], [-18.13, 1.12, 25.59], [-17.83, 1.6, 28.34], [-0.18, 1.5, 29.6], [-2.01, 5.82, 7.42], [-20.12, 4.66, 8.69], [0.0, 4.65, 11.49], [-2.01, 5.81, 12.76], [0.0, 4.65, 15.89], [-2.01, 5.81, 17.15], [-2.01, 5.81, 19.94], [0.0, 4.65, 21.21], [-2.01, 5.81, 24.34], [-0.02, 4.63, 25.76], [-19.61, 4.42, 28.75], [-1.99, 5.07, 30.53], [-2.28, 2.02, 42.94], [-2.28, 5.51, 42.98], [-0.6, 4.35, 40.3], [-3.95, 3.18, 40.31], [-2.28, 2.02, 37.55], [-2.28, 5.5, 37.55], [-0.33, 4.34, 34.93], [-3.71, 3.78, 34.83], [-1.87, 2.46, 31.92], [-2.3, 6.01, 32.86], [-5.64, 4.34, 42.94], [-5.64, 0.86, 42.98], [-3.96, 6.67, 40.3], [-7.31, 5.51, 40.31], [-5.64, 4.34, 37.55], [-5.64, 0.85, 37.55], [-3.7, 0.37, 35.16], [-6.85, 5.83, 34.7], [-4.99, 4.42, 31.87], [-4.96, 0.84, 32.08], [-12.35, 2.02, 42.94], [-12.34, 5.51, 42.98], [-10.67, 4.35, 40.3], [-14.02, 3.18, 40.31], [-12.35, 2.02, 37.55], [-12.35, 5.5, 37.55], [-10.36, 4.87, 35.04], [-13.7, 3.53, 34.74], [-12.71, 1.43, 32.24], [-11.95, 5.17, 32.32], [-8.99, 6.66, 42.94], [-8.99, 3.18, 42.98], [-7.31, 2.02, 40.3], [-10.66, 0.86, 40.31], [-8.99, 6.66, 37.55], [-8.99, 3.18, 37.55], [-7.12, 2.3, 34.82], [-10.43, 1.31, 34.75], [-8.56, 6.84, 31.62], [-9.47, 3.42, 32.22], [-15.7, 4.34, 42.94], [-15.7, 0.86, 42.98], [-14.02, 6.67, 40.3], [-17.37, 5.51, 40.31], [-15.7, 4.34, 37.55], [-15.7, 0.85, 37.55], [-13.92, 0.0, 34.87], [-17.31, 5.77, 34.61], [-15.35, 4.78, 31.78], [-16.12, 1.18, 31.86], [-19.06, 6.66, 42.94], [-19.05, 3.18, 42.98], [-17.38, 2.02, 40.3], [-0.6, 0.86, 40.31], [-19.06, 6.66, 37.55], [-19.06, 3.18, 37.55], [-17.14, 2.26, 34.8], [-0.26, 0.86, 34.58], [-19.38, 6.3, 31.5], [-18.63, 2.97, 32.01]], "relaxed_positions_A": [[-16.1, 2.33, 7.42], [-14.08, 1.17, 8.69], [-14.09, 1.16, 11.49], [-16.1, 2.32, 12.76], [-14.09, 1.16, 15.89], [-16.1, 2.32, 17.15], [-16.1, 2.32, 19.94], [-14.09, 1.16, 21.21], [-16.1, 2.32, 24.34], [-14.11, 1.14, 25.65], [-12.9, 1.43, 28.24], [-14.8, 2.65, 30.09], [-18.11, 5.82, 7.42], [-16.1, 4.66, 8.69], [-16.1, 4.65, 11.49], [-18.12, 5.81, 12.76], [-16.1, 4.65, 15.89], [-18.12, 5.81, 17.15], [-18.12, 5.81, 19.94], [-16.1, 4.65, 21.21], [-18.12, 5.81, 24.34], [-16.09, 4.67, 25.63], [-16.6, 4.04, 28.39], [-16.86, 6.46, 29.88], [-12.07, 2.33, 7.42], [-10.06, 1.17, 8.69], [-10.06, 1.16, 11.49], [-12.08, 2.32, 12.76], [-10.06, 1.16, 15.89], [-12.08, 2.32, 17.15], [-12.08, 2.32, 19.94], [-10.06, 1.16, 21.21], [-12.08, 2.32, 24.34], [-10.1, 1.17, 25.58], [-9.29, 0.52, 28.2], [-10.43, 1.7, 30.4], [-14.08, 5.82, 7.42], [-12.07, 4.66, 8.69], [-12.08, 4.65, 11.49], [-14.09, 5.81, 12.76], [-12.08, 4.65, 15.89], [-14.09, 5.81, 17.15], [-14.09, 5.81, 19.94], [-12.08, 4.65, 21.21], [-14.09, 5.81, 24.34], [-12.07, 4.69, 25.59], [-12.1, 4.24, 28.37], [-13.23, 6.1, 30.04], [-8.04, 2.33, 7.42], [-6.03, 1.17, 8.69], [-6.04, 1.16, 11.49], [-8.05, 2.32, 12.76], [-6.04, 1.16, 15.89], [-8.05, 2.32, 17.15], [-8.05, 2.32, 19.94], [-6.04, 1.16, 21.21], [-8.05, 2.32, 24.34], [-6.0, 1.13, 25.63], [-6.59, 1.5, 28.35], [-7.15, 2.39, 31.83], [-10.06, 5.82, 7.42], [-8.05, 4.66, 8.69], [-8.05, 4.65, 11.49], [-10.06, 5.81, 12.76], [-8.05, 4.65, 15.89], [-10.06, 5.81, 17.15], [-10.06, 5.81, 19.94], [-8.05, 4.65, 21.21], [-10.06, 5.81, 24.34], [-8.04, 4.7, 25.61], [-7.47, 4.17, 28.3], [-9.75, 5.04, 29.5], [-4.02, 2.33, 7.42], [-2.01, 1.17, 8.69], [-2.01, 1.16, 11.49], [-4.03, 2.32, 12.76], [-2.01, 1.16, 15.89], [-4.03, 2.32, 17.15], [-4.03, 2.32, 19.94], [-2.01, 1.16, 21.21], [-4.03, 2.32, 24.34], [-2.0, 1.21, 25.55], [-2.46, 0.97, 28.26], [-4.15, 2.33, 29.84], [-6.03, 5.82, 7.42], [-4.02, 4.66, 8.69], [-4.03, 4.65, 11.49], [-6.04, 5.81, 12.76], [-4.03, 4.65, 15.89], [-6.04, 5.81, 17.15], [-6.04, 5.81, 19.94], [-4.03, 4.65, 21.21], [-6.04, 5.81, 24.34], [-4.05, 4.61, 25.62], [-3.62, 5.38, 28.33], [-6.03, 6.07, 29.73], [-20.12, 2.33, 7.42], [-18.11, 1.17, 8.69], [-18.12, 1.16, 11.49], [0.0, 2.32, 12.76], [-18.12, 1.16, 15.89], [0.0, 2.32, 17.15], [0.0, 2.32, 19.94], [-18.12, 1.16, 21.21], [0.0, 2.32, 24.34], [-18.14, 1.12, 25.54], [-17.96, 1.46, 28.32], [-0.18, 1.58, 29.69], [-2.01, 5.82, 7.42], [-20.12, 4.66, 8.69], [0.0, 4.65, 11.49], [-2.01, 5.81, 12.76], [0.0, 4.65, 15.89], [-2.01, 5.81, 17.15], [-2.01, 5.81, 19.94], [0.0, 4.65, 21.21], [-2.01, 5.81, 24.34], [-0.05, 4.63, 25.76], [-19.72, 4.5, 28.76], [-1.94, 4.96, 30.53], [-2.13, 2.27, 43.06], [-2.12, 5.76, 43.1], [-0.44, 4.6, 40.42], [-3.8, 3.44, 40.43], [-2.13, 2.27, 37.67], [-2.13, 5.76, 37.67], [-0.4, 4.37, 34.98], [-3.76, 3.77, 34.88], [-1.95, 2.44, 32.09], [-2.31, 5.98, 32.81], [-5.48, 4.6, 43.06], [-5.48, 1.11, 43.1], [-3.8, 6.93, 40.42], [-7.15, 5.76, 40.43], [-5.48, 4.6, 37.67], [-5.48, 1.11, 37.67], [-3.77, 0.34, 35.11], [-6.91, 5.82, 34.73], [-5.01, 4.39, 31.86], [-4.98, 0.83, 32.05], [-12.19, 2.27, 43.06], [-12.19, 5.76, 43.1], [-10.51, 4.6, 40.42], [-13.86, 3.44, 40.43], [-12.19, 2.27, 37.67], [-12.19, 5.76, 37.67], [-10.42, 4.78, 35.01], [-13.74, 3.54, 34.77], [-12.77, 1.5, 32.04], [-11.95, 5.21, 32.23], [-8.83, 6.92, 43.06], [-8.83, 3.44, 43.1], [-7.15, 2.28, 40.42], [-10.51, 1.12, 40.43], [-8.84, 6.92, 37.67], [-8.84, 3.44, 37.67], [-7.08, 2.33, 34.79], [-10.49, 1.26, 34.74], [-8.56, 6.77, 31.6], [-9.53, 3.39, 32.12], [-15.54, 4.6, 43.06], [-15.54, 1.11, 43.1], [-13.86, 6.93, 40.42], [-17.22, 5.76, 40.43], [-15.55, 4.6, 37.67], [-15.55, 1.11, 37.67], [-13.96, 0.1, 34.9], [-17.35, 5.85, 34.74], [-15.38, 4.83, 31.92], [-16.18, 1.24, 31.91], [-18.9, 6.92, 43.06], [-18.9, 3.44, 43.1], [-17.22, 2.28, 40.42], [-0.44, 1.12, 40.43], [-18.9, 6.92, 37.67], [-18.9, 3.44, 37.67], [-17.17, 2.36, 34.83], [-0.25, 0.86, 34.66], [-19.35, 6.33, 31.55], [-18.73, 2.95, 32.02]], "largest_force_eV_per_A": 0.041}, "notes_on_the_results": {"warnings": ["The joined cell has rearranged, moving an atom of Se in InSe by 2.3 Å, and another search could end elsewhere.", "The crystals have begun to react or mix, and the values include that. These atoms have lost at least half of their shortest bonds to their own crystal, and are bonded to the other: 1 Se of InSe (from In to Mg)."]}, "run_times": ["structure search with the learned potential PET-MAD and D3 (180 atoms): 360 s on 16 vCPUs (AMD EPYC).", "r²SCAN+rVV10 potentials and edges of a bulk crystal in our DFT code (8 atoms): 8 s on 16 vCPUs (Intel Xeon).", "HSE06 band edges of a bulk crystal in our DFT code (8 atoms): 14 s on 16 vCPUs (Intel Xeon).", "r²SCAN+rVV10 relaxation of a slab in our DFT code, 2 runs (120 to 180 atoms): 246 to 1,628 s each on 16 vCPUs (Intel Xeon).", "r²SCAN+rVV10 single point of a slab in our DFT code (180 atoms): 361 s on 60 vCPUs (Intel Xeon).", "r²SCAN+rVV10 single point of a slab in our DFT code (120 atoms): 581 s on 16 vCPUs (Intel Xeon).", "r²SCAN+rVV10 relaxation of a slab in our DFT code (60 atoms): 440 s on 16 vCPUs (Intel Xeon).", "r²SCAN+rVV10 single point of a slab in our DFT code (60 atoms): 362 s on 16 vCPUs (Intel Xeon)."]}